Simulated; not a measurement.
{"film": "amorphous In–Ga–Zn oxide (In:Ga:Zn = 5:1:3)", "defect": "one added O", "series": "Added O atoms in amorphous In–Ga–Zn oxide (In:Ga:Zn = 5:1:3), from site to site", "method": "Plane-wave PAW DFT in our DFT code, at the one k-point (¼, ¼, ¼) and at the film's own fixed lattice. r²SCAN found the structures, with the middle of a smooth cutoff at 330 eV in the searches and then at 540 eV. HSE06, DD-PBE0 and HISS are single points at those structures, at 510 eV. DD-PBE0 has 1/ε∞ = 0.255 of exact exchange, by the film's calculated ε∞, and HISS is a double range-separated hybrid. An even number of electrons was relaxed without spin, and then tested for a lower magnetic state in r²SCAN, but in the hybrids only at a peroxide's saddles with a narrow gap. \"HSE06, relaxed\" is no single point, but has each structure converged again in HSE06. At each charge DFT relaxed starting structures about the site. Where a first round of those gave a form of the wanted sort, with an even number of electrons, a learned potential proposed more. The lowest form of that sort was taken, which needn't be the lowest in the cell. Where hops were searched, it then settled, step by step, into any lower minimum that it reaches with its charge kept, either over less than 0.2 eV or, if that minimum is no hop away, by a way no higher than its lowest hop. The film wasn't annealed about it. At −2 the added O is an oxide ion like the rest, and is taken to be the one that is left over when all O are matched to the perfect film's sites by the least movement. At 0 two O are bonded, as a peroxide. The first starts lay within about 3.5 Å of the chosen O, and were followed wherever they relaxed to. The charge −1, which has one hole within 4.2 Å of the added O, was searched from their forms. A single hole counts as trapped if two atoms have at least 0.45 of its spin in r²SCAN, by Hirshfeld's moments. r²SCAN tends to spread a hole, and to distort the film too little about it. It may find none where a hybrid would, and the hybrids' single points may bind one too weakly. That, or a missed form, would make the correlation energy U too low. So a hole was also relaxed in HSE06 directly, with the metals pushed back from one O near the defect, and the spin set there. It began from r²SCAN's lowest minimum, or from the form with no hole, and r²SCAN's starts may include its result. In \"HSE06, relaxed\", levels and comparisons between sites take the lower of the two forms, unless that hole went over 4.2 Å away. Where it's over 0.1 eV the lower, those comparisons leave out the other methods' values that involve this charge, as a film's means always do. They leave out those values in every method where HSE06's hole didn't stay at the defect, and r²SCAN's lies over 0.2 eV above one that spread or went elsewhere. A hop moves the defect by over 1.5 Å, or changes which anions are bonded to each other. It keeps its charge all the way, and in r²SCAN has a barrier back of at least 0.15 eV. Ways on which the charge leaves for a band weren't aimed at, and don't count. An oxide ion often moves by pushing on the next, so any O within 3 Å of it may make that move. But where the spare's own place moves no more than 1.5 Å, it's called a rearrangement, and isn't ranked among the ion's hops. A peroxide's paths were searched without spin, so a lower one on which its two holes part would be missed. A hop's barrier is r²SCAN's highest saddle over the start, with no zero-point energy or correction for images. Where it has several, those within 0.1 eV of that one were tested too, and some lower ones, as where its prefactor is large. So was every saddle at which a peroxide's bond is over 1.6 Å long, or shared with a third O, as the hybrids raise those. Its rate adds the waiting time over any of them that lengthens the wait by a quarter or more in some method. An untested one may still be the slowest. A rate is along that one way, and counts no time in any minimum but the start. A hop's end may fall further. A single hop may be undone, so these aren't the activation energies of diffusion. Climbing-image nudged elastic bands (NEBs) ran towards the likeliest neighbouring minima. A saddle was sought at each hump, and any that converged was relaxed down both sides, until saddles, or NEBs with no hump, joined the two ends, or a few rounds had run. The lowest hops found are given, with each sort of end in turn. Rates are from harmonic transition-state theory with quantum modes and no thermal expansion, times Skodje and Truhlar's tunnelling factor for a parabolic barrier. A prefactor is one saddle's rate divided by exp(−barrier/kT), so it includes the zero-point energy, which the barrier leaves out. Every method's rate has r²SCAN's prefactor, in which any other mode within 15 cm⁻¹ of zero counts as 15. The modes are the whole cell's, at the lower cutoff. Structures and charges are r²SCAN's. A way that was still unjoined after a few rounds of NEBs was dropped, unless those put it under every joined hop, in which case more were run. In, Ga and Zn count as bonded to O, F or N within 2.65, 2.35 and 2.5 Å, and to Cl within 0.35 more. Two anions are bonded within 2.1 Å, or 2.3 with Cl. A metal's count of O leaves out an added O₂. Its bond to O is broken or made if it passes that length by 0.15 Å on both sides.", "film's_making": "The film is modelled by 6 cubic, periodic and stoichiometric cells of 168 atoms, with no surface and no hydrogen of their own. A learned potential cooled each from a melt, at 10 K/ps from 1,900 to 700 K, at no pressure. 2 more of this film's cells were dropped for beginning to crystallise. r²SCAN relaxed the cells to zero pressure, though a cube keeps a shear stress of about 1 GPa, and aged them: it put a vacancy (neutral, and +2) or a proton at each O, or a hydride beside each metal atom, relaxed, undid that and relaxed again, and kept any form that was over 0.04 eV lower with no O–O or metal–metal bond. A wider search can still find lower ones. A sputtered or ALD film isn't made so, and its structure may differ.", "known_errors": "At 14 sites of seven such defects in two compositions, r²SCAN's search was repeated with about twice the starts and paths. Two, of F and Cl in an O's place, found lower starts and hadn't ended. Of the others' 14 lowest barriers, eight stayed within 0.05 eV, and six fell, by 3 to 23%, so a lower hop is often missed. Converged again in cells four times as large, in r²SCAN at the lower cutoff, 13 barriers moved by 0.06 eV (root mean square; 4% of their mean), and one of them by about 20%. Another, which moves 26 atoms, didn't converge there. At the same structures, 94 r²SCAN barriers, none of them O₂'s, differed in VASP by 0.05 eV (root mean square; 4% of their mean), and the oxide ion's by 9%. Against the RPA at the same structures, 131 barriers of F, Cl, N₂ and the oxide ion differed by 8% in r²SCAN, 4% in HSE06, 5% in DD-PBE0 and 14% in HISS (root mean squares, over their mean of 1.3 eV). But 31 of a peroxide were on average 5% under the RPA's in r²SCAN, and 28% over it in HSE06, 33% in DD-PBE0 and 55% in HISS. These defects' prefactors weren't tested, and nor was the harmonic approximation.", "lab_check": "We know of no measured barrier or rate that is surely this defect's, so these values are unchecked.", "cell": {"atoms": "In40 Ga8 Zn24 O96", "side_Å": 13.02, "film's_density_g/cm³": 6.31}, "site": "cell 4, site 84, an O that was chosen at random, apart from its cell's others, though its defect then led to a lower form of the cell", "charges": [{"charge": "−2", "start": {"it_is": "an oxide ion", "its_anions": [{"atom": "O", "its_metals_(and_how_many_O_each_has)": "Ga at 1.91 Å (4 O), Zn at 1.99 Å (5 O), Zn at 2.08 Å (4 O), In at 2.30 Å (6 O)", "Bader_charge_e": -1.28}]}, "other_charges'_lowest_forms,_with_electrons_at_the_conduction_edge": {"0": {"away_Å": 2.2, "over_this_start,_with_that_move_but_no_barrier_eV": {"r²SCAN": 1.0, "HSE06": 1.27, "DD-PBE0": 1.92, "HISS": 2.04, "HSE06, relaxed": 1.32}}, "−1": {"away_Å": 5.6, "over_this_start,_with_that_move_but_no_barrier_eV": {"r²SCAN": 0.61, "HSE06": 0.93, "DD-PBE0": 1.25, "HISS": 1.28, "HSE06, relaxed": 0.95}}}, "search": "22 relaxations at neighbouring places, 14 NEBs and 12 saddles, some of which may be the same", "hops": [{"hop": "the spare oxide ion moves on", "the_spare's_place_moves,_whichever_O_takes_it,_by_Å": 3.48, "saddles_on_the_way": 1, "film's_change": {"furthest_move": "O by 1.90 Å", "move_over_0.5_Å": "6 O", "bonds_broken": "3 In–O and 3 Zn–O", "bonds_made": "1 In–O and 2 Zn–O"}, "saddle": {"its_unstable_mode_moves_most": "O", "moving_O's_metals": "Ga at 1.76 Å (4 O), Zn at 1.86 Å (5 O)", "atoms_within_3.5_Å_of_the_moving_O_xyz": "O 0.00 0.00 0.00; Ga 0.79 0.94 1.27; Zn -0.61 -1.64 -0.65; Zn -1.95 -0.43 1.66; O -1.69 -0.39 -2.03; O -0.81 1.31 2.21; Ga -0.96 1.32 -2.30; O -2.03 -2.06 0.67; O 1.19 2.66 0.55; O -1.43 2.45 -0.92; O 2.52 0.40 1.67; O 1.15 -2.72 -0.84; O 0.83 1.48 -2.64; Zn -2.05 2.26 0.91; In 2.35 1.90 -1.30; O 3.05 -0.19 -1.22; Zn -3.23 0.17 -0.95", "imaginary_wavenumber_cm⁻¹": 140}, "end": {"it_is": "an oxide ion", "its_anions": [{"atom": "O", "its_metals_(and_how_many_O_each_has)": "Ga at 1.82 Å (4 O), Zn at 1.95 Å (4 O), In at 2.21 Å (5 O)", "Bader_charge_e": -1.31}]}, "end_over_the_start_eV": {"r²SCAN": 0.42, "HSE06": 0.44, "DD-PBE0": 0.45, "HISS": 0.47, "HSE06, relaxed": 0.41}, "barrier_eV": {"r²SCAN": 0.96, "HSE06": 1.06, "DD-PBE0": 1.06, "HISS": 1.14, "HSE06, relaxed": 1.04}, "barrier's_range_across_methods": {"eV": 0.18, "percent_of_their_mean": 17}, "zero-point_change_eV": -0.03, "rates": {"100 °C": {"prefactor_THz": 24.0, "log10_of_the_rate_per_second": {"r²SCAN": 0.4, "HSE06": -0.9, "DD-PBE0": -1.0, "HISS": -2.0, "HSE06, relaxed": -0.7}, "range_in_decades": 2.4}, "250 °C": {"prefactor_THz": 22.0, "log10_of_the_rate_per_second": {"r²SCAN": 4.1, "HSE06": 3.2, "DD-PBE0": 3.1, "HISS": 2.4, "HSE06, relaxed": 3.3}, "range_in_decades": 1.7}, "400 °C": {"prefactor_THz": 21.0, "log10_of_the_rate_per_second": {"r²SCAN": 6.2, "HSE06": 5.4, "DD-PBE0": 5.4, "HISS": 4.8, "HSE06, relaxed": 5.6}, "range_in_decades": 1.4}}}, {"hop": "the spare oxide ion moves on", "the_spare's_place_moves,_whichever_O_takes_it,_by_Å": 3.79, "saddles_on_the_way": 1, "film's_change": {"furthest_move": "O by 2.64 Å", "move_over_0.5_Å": "11 O, 1 Ga, 3 In and 3 Zn", "bonds_broken": "6 In–O, 1 Ga–O and 6 Zn–O", "bonds_made": "6 In–O, 2 Ga–O and 3 Zn–O"}, "saddle": {"its_unstable_mode_moves_most": "O", "moving_O's_metals": "Ga at 1.87 Å (5 O), Zn at 1.93 Å (4 O), Zn at 2.03 Å (5 O), In at 2.53 Å (7 O)", "atoms_within_3.5_Å_of_the_moving_O_xyz": "O 0.00 0.00 0.00; Ga -0.78 0.96 -1.40; Zn -0.17 0.12 1.92; Zn 1.15 -1.21 -1.15; O 0.97 0.57 -2.24; In 2.09 1.43 -0.16; O -1.17 2.35 -0.14; O 2.66 -0.56 0.13; O 1.11 1.59 2.12; O 0.57 -1.56 2.38; O -0.02 -2.70 -1.14; O -2.16 0.21 2.17; O -2.13 0.22 -2.36; In -0.31 -3.29 0.94; Zn -2.46 2.13 1.28", "imaginary_wavenumber_cm⁻¹": 99}, "end": {"it_is": "an oxide ion", "its_anions": [{"atom": "O", "its_metals_(and_how_many_O_each_has)": "Ga at 1.87 Å (4 O), Zn at 2.06 Å (4 O), Ga at 2.06 Å (5 O), In at 2.36 Å (6 O)", "Bader_charge_e": -1.31}]}, "end_over_the_start_eV": {"r²SCAN": 0.1, "HSE06": 0.07, "DD-PBE0": 0.07, "HISS": 0.06, "HSE06, relaxed": 0.06}, "barrier_eV": {"r²SCAN": 1.33, "HSE06": 1.31, "DD-PBE0": 1.31, "HISS": 1.27, "HSE06, relaxed": 1.3}, "barrier's_range_across_methods": {"eV": 0.06, "percent_of_their_mean": 5}, "zero-point_change_eV": 0.01, "rates": {"100 °C": {"prefactor_THz": 21.0, "log10_of_the_rate_per_second": {"r²SCAN": -4.6, "HSE06": -4.3, "DD-PBE0": -4.3, "HISS": -3.8, "HSE06, relaxed": -4.2}, "range_in_decades": 0.9}, "250 °C": {"prefactor_THz": 25.0, "log10_of_the_rate_per_second": {"r²SCAN": 0.6, "HSE06": 0.8, "DD-PBE0": 0.8, "HISS": 1.2, "HSE06, relaxed": 0.9}, "range_in_decades": 0.6}, "400 °C": {"prefactor_THz": 27.0, "log10_of_the_rate_per_second": {"r²SCAN": 3.5, "HSE06": 3.7, "DD-PBE0": 3.7, "HISS": 4.0, "HSE06, relaxed": 3.7}, "range_in_decades": 0.5}}, "notes": ["Much of the cell rearranges on the way, so its barrier and prefactor may depend strongly on the cell's size."]}], "barriers_of_the_other_hops_that_were_found,_in_r²SCAN_at_the_lower_cutoff_eV": [1.46], "notes": ["In r²SCAN, HSE06 and relaxed HSE06, another charge's lowest form lies under the top of every hop that was found, so it may sooner change its charge. Doing so in place may take more."]}, {"charge": "0", "start": {"it_is": "a peroxide ion", "bonds": ["O–O at 1.499 Å"], "its_anions": [{"atom": "O", "its_metals_(and_how_many_O_each_has)": "Ga at 2.03 Å (4 O), Zn at 2.14 Å (4 O), In at 2.37 Å (6 O)", "Bader_charge_e": -0.74}, {"atom": "O", "its_metals_(and_how_many_O_each_has)": "Zn at 2.13 Å (4 O), Zn at 2.21 Å (5 O), In at 2.31 Å (6 O)", "Bader_charge_e": -0.71}]}, "other_charges'_lowest_forms,_with_electrons_at_the_conduction_edge": {"−1": {"away_Å": 3.5, "over_this_start,_with_that_move_but_no_barrier_eV": {"r²SCAN": -0.39, "HSE06": -0.34, "DD-PBE0": -0.66, "HISS": -0.76, "HSE06, relaxed": -0.38}}, "−2": {"away_Å": 2.2, "over_this_start,_with_that_move_but_no_barrier_eV": {"r²SCAN": -1.0, "HSE06": -1.27, "DD-PBE0": -1.92, "HISS": -2.04, "HSE06, relaxed": -1.32}}}, "search": "36 relaxations at neighbouring places, 18 NEBs and 24 saddles, some of which may be the same", "hops": [{"hop": "the O–O bond passes to another pair of O", "saddles_on_the_way": 1, "film's_change": {"furthest_move": "O by 1.00 Å", "move_over_0.5_Å": "2 O, 1 Zn and 1 In", "bonds_broken": "1 In–O and 1 Zn–O", "bonds_made": "2 In–O and 1 Zn–O"}, "saddle": {"its_unstable_mode_moves_most": "O", "bonds": ["O–O at 1.982 Å", "O–O at 2.027 Å"], "its_anions": [{"atom": "O", "its_metals_(and_how_many_O_each_has)": "Ga at 1.92 Å (4 O), Zn at 1.99 Å (4 O), In at 2.21 Å (6 O)", "Bader_charge_e": -1.05}, {"atom": "O", "its_metals_(and_how_many_O_each_has)": "Zn at 1.94 Å (5 O), Zn at 1.95 Å (4 O), Zn at 2.04 Å (5 O)", "Bader_charge_e": -1.0}, {"atom": "O", "its_metals_(and_how_many_O_each_has)": "Zn at 2.07 Å (5 O), Zn at 2.21 Å (5 O), In at 2.30 Å (6 O)", "Bader_charge_e": -0.71}], "moving_O's_metals": "Zn at 2.07 Å (5 O), Zn at 2.21 Å (5 O), In at 2.30 Å (6 O)", "atoms_within_3.5_Å_of_the_moving_O_xyz": "O 0.00 0.00 0.00; O -1.36 0.27 -1.42; O 0.84 0.09 1.84; Zn -0.59 -1.33 1.48; Zn 0.12 1.80 1.28; In 1.81 -0.30 -1.38; Zn -2.54 0.42 0.17; O -1.85 1.92 1.32; O 0.02 3.01 -0.36; O 2.91 0.83 0.05; In -0.54 2.15 -2.26; O -2.55 -1.61 0.96; O 1.52 1.71 -2.20; O 0.61 -1.29 -2.90; O 0.23 -3.02 1.28; Ga -1.11 -0.71 -3.04; Zn 2.79 0.01 1.82; O 2.23 -2.34 -1.01", "imaginary_wavenumber_cm⁻¹": 276}, "end": {"it_is": "a peroxide ion", "bonds": ["O–O at 1.521 Å"], "its_anions": [{"atom": "O", "its_metals_(and_how_many_O_each_has)": "Zn at 1.98 Å (5 O), In at 2.30 Å (6 O), Zn at 2.44 Å (5 O)", "Bader_charge_e": -0.71}, {"atom": "O", "its_metals_(and_how_many_O_each_has)": "Zn at 1.94 Å (5 O), Zn at 2.00 Å (4 O), Zn at 2.41 Å (5 O)", "Bader_charge_e": -0.72}]}, "end_over_the_start_eV": {"r²SCAN": 0.15, "HSE06": 0.1, "DD-PBE0": 0.1, "HISS": 0.03, "HSE06, relaxed": 0.04}, "barrier_eV": {"r²SCAN": 0.77, "HSE06": 1.2, "DD-PBE0": 1.23, "HISS": 1.55, "HSE06, relaxed": 1.19}, "barrier's_range_across_methods": {"eV": 0.79, "percent_of_their_mean": 66}, "zero-point_change_eV": -0.04, "rates": {"100 °C": {"prefactor_THz": 21.0, "log10_of_the_rate_per_second": {"r²SCAN": 3.0, "HSE06": -2.9, "DD-PBE0": -3.3, "HISS": -7.6, "HSE06, relaxed": -2.8}, "range_in_decades": 10.6}, "250 °C": {"prefactor_THz": 17.0, "log10_of_the_rate_per_second": {"r²SCAN": 5.9, "HSE06": 1.7, "DD-PBE0": 1.4, "HISS": -1.7, "HSE06, relaxed": 1.7}, "range_in_decades": 7.6}, "400 °C": {"prefactor_THz": 16.0, "log10_of_the_rate_per_second": {"r²SCAN": 7.5, "HSE06": 4.2, "DD-PBE0": 4.0, "HISS": 1.6, "HSE06, relaxed": 4.3}, "range_in_decades": 5.9}}}], "barriers_of_the_other_hops_that_were_found,_in_r²SCAN_at_the_lower_cutoff_eV": [1.94, 2.0, 2.25], "notes": ["In r²SCAN, HSE06, DD-PBE0, HISS and relaxed HSE06, another charge's lowest form lies under the top of every hop that was found, so it may sooner change its charge in a film that has free electrons. Doing so in place may take more."]}], "note_on_the_runs": "A run of rough relaxations has up to four, with the time of all and the steps of the longest.", "run_times": ["rough r²SCAN relaxations of a search, in our DFT code, 15 runs (169 atoms): 410 to 1,316 s each on 4 vCPUs (AMD EPYC, Intel Xeon).", "rough r²SCAN bands, with their saddles and descents, in our DFT code, 32 runs (169 atoms): 450 to 4,267 s each on 4 vCPUs (AMD EPYC, Intel Xeon).", "r²SCAN saddle search and single point, in our DFT code, 3 runs (169 atoms): 195 to 1,050 s each on 8 vCPUs (AMD EPYC, Intel Xeon).", "single points in HSE06, DD-PBE0, HISS, with the search for lower states, in our DFT code, 6 runs (169 atoms): 39 to 65 s each on one H100.", "HSE06 saddle search and single point, in our DFT code, 3 runs (169 atoms): 31 to 36 s each on one H100.", "r²SCAN relaxation and single point, in our DFT code, 3 runs (169 atoms): 172 to 242 s each on 8 vCPUs (AMD EPYC, Intel Xeon).", "HSE06 relaxation and single point, in our DFT code, 3 runs (169 atoms): 22 to 30 s each on one H100.", "the whole cell's rough r²SCAN force constants, by finite differences, in our DFT code, 5 runs (169 atoms): 187 to 228 s each on one H100."]}